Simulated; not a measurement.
{"reaction": "HfCp2Cl2 + Si(OSiH3)3 → HfCp2Cl + SiCl(OSiH3)3", "site": "Si(OSiH3)3 stands for an E′ centre, which is a threefold Si with an unpaired electron. The surface is silica.", "what": "Abstraction. It breaks Hf–Cl, and makes Si–Cl.", "abbreviations": {"Cp": "cyclopentadienyl, C5H5"}, "about": "In area-selective deposition, unwanted growth often starts at a few sites or flaws of the surface that should stay bare. This is one first reaction at such a site, of a precursor, a fragment of one, an inhibitor, a co-reactant or a by-product. The second reactant is a small molecule that stands for one site of a surface, and its other groups only cap the bonds that would go on into the solid. It's free in the gas, so it lacks the solid's stiffness, crowding and neighbouring sites, and a cap that bends round and binds can set a value or a trend. Each molecule is taken as a monomer, though some dimerise, as many of Al's do. The entropies and rates are those of two free molecules, so they don't give a chance of sticking to a surface. The reaction was listed by rule, so the same pair may react faster in another way, and its molecules may never have been made. A complex may be held by a cap, and needn't be the lowest. Formulas show which atoms were joined at the start, and no multiple bonds.", "method": {"program": "PySCF 2.15.1, in Gaussian basis sets with density fitting. Elements beyond Kr have scalar-relativistic core potentials, and lighter ones no relativity.", "search": "The learned potential OrbMol-v2 searched each molecule's shapes, conformers and spins. It sought the path from random guesses with the bonds half made, and by drawing the free molecules together, and followed each saddle down on both sides. Isomers of one complex are taken to interconvert freely.", "structures": "The lowest few forms of each molecule and the lowest path's saddles were relaxed in ωB97X-D3(BJ), in def2-TZVP with def2-SVP on C and H. So were that path's intermediates, and the reactants' complex and the deepest one where the potential binds them by over 34 kJ/mol, in one whole spin. That functional also gave the harmonic vibrations (by finite differences), the dipoles, the Mayer bond orders and the Hirshfeld charges, whose free atoms are spherical, spin-restricted Hartree–Fock ones.", "energies": "Single points on those structures in def2-TZVPD, with no counterpoise correction. ωB97M-V is the main method, and each molecule has the spin that is lowest in it. Open shells are unrestricted, and so is a singlet saddle, pair's complex or molecule with a partly filled d shell, where ωB97X-D3(BJ) finds that lower. Those states were tested for stability only in that functional, from which the others start. The d⁰ molecules of Cr, Ru and Os were tested too, unless a doubt says otherwise, but are taken as open shells only where all four functionals prefer that by 8 kJ/mol or more, since exact exchange favours it. Other singlet molecules are restricted and untested. r²SCAN has no exact exchange, and usually puts barriers too low. Spin–orbit coupling is left out, but for the levels of free O, OH and halogen atoms, which are from separate first-order PBE0 runs in our DFT code.", "thermal_terms": "Ideal gases at 1 bar, of rigid rotors with unscaled harmonic vibrations, each in one conformer. The entropy of modes under about 100 cm⁻¹ is damped by Grimme's formula. All the methods share these terms.", "rates": "Transition-state theory from the free reactants over each saddle, with Eckart's tunnelling. That is in series with their meeting, as hard spheres 5 Å across, and with the products' parting, by detailed balance with such a meeting (or for a single product, with its falling apart at kT/h). They're forward rates, in the limit of high pressure, with any complex in a steady state. An error of 10 kJ/mol changes one eightfold at 300 °C. The shared entropies' error can be tenfold too, and isn't in the spread."}, "known_errors": ["Against measurements on small molecules, ωB97M-V missed three of our five marks. Its reaction enthalpies are off by 7 kJ/mol on average (8%) in 27 cases with no transition metal, which passed, and by 20 (24%) in 14 with one, which missed. Its 16 rates of abstraction are off threefold on average, which passed. Its 12 other rates are off twentyfold, and their changes between like cases by 106%, which missed. The worst are its only two of transition metals: Ti(NMe2)4 with NH3 is ten million times too slow, for no known reason, and Fe(CO)4 with H2, which changes spin, 20,000 times too fast. Its 20 activation energies are off by 7 kJ/mol (42%), which missed. In that order CCSD(T), which lacks that Ti case, is off by 6%, 16%, elevenfold, eightfold and 21%. Four more cases have no calculated rate. Nearly all the rates are of silanes and germanes, and none is of Mo, W, Ru, Rh or Ir, nor of an exchange between centres, a silylation, an addition to an oxo or a transfer of O.", "In 47 random cases with a rate, most of them small, a separate search from other random starts gave one over ten times higher in 1 (2%), by 300,000 times, and over ten times lower in 2.", "DFT refines only the potential's lowest saddle for a stage, unless that fails. ", "No site's model was checked against a measurement on a surface. So a small difference between two sites may be chance."], "molecules": {"HfCp2Cl2": {"spin": "singlet", "reacting_bonds": ["Hf–Cl 2.41 Å, order 1.03"], "charges_e": ["Hf +0.51"], "dipole_D": 4.73, "symmetry_number": 2}, "Si(OSiH3)3": {"spin": "doublet", "dipole_D": 0.33, "symmetry_number": 3}, "HfCp2Cl": {"spin": "doublet", "charges_e": ["Hf +0.39"], "dipole_D": 3.23, "symmetry_number": 2}, "SiCl(OSiH3)3": {"spin": "singlet", "reacting_bonds": ["Si–Cl 2.06 Å, order 1.12"], "charges_e": ["Si +0.57"], "dipole_D": 0.12, "symmetry_number": 3}}, "reaction_enthalpy_at_298_K_kJ_mol": {"ωB97M-V": -54.4, "PW6B95-D3(BJ)": -39.4, "PBE0-D3(BJ)": -45.0, "r²SCAN-D4": -39.8, "range": "15.0 kJ/mol, 34% of their mean size", "signs": "agree"}, "of_which_zero_point_kJ_mol": 0.5, "reaction_entropy_at_298_K_J_mol_K": 0.7, "ωB97M-V_reaction_free_energy_at_1_bar_kJ_mol": {"100 °C": -54.5, "200 °C": -54.4, "300 °C": -54.3, "400 °C": -54.1}, "paths": [{"whole_spin": "doublet", "tries": 384, "path": "The lowest found. A lower one may exist.", "stages": [{"saddle_between": "the reactants' complex and the products' complex, by descents in DFT", "imaginary_mode_cm-1": "349i", "enthalpy_over_the_free_reactants_at_298_K_kJ_mol": {"ωB97M-V": 8.6, "PW6B95-D3(BJ)": -3.1, "PBE0-D3(BJ)": -2.5, "r²SCAN-D4": -0.7, "range": "11.7 kJ/mol, of values near zero", "signs": "differ"}, "of_which_zero_point_kJ_mol": 2.8, "entropy_at_298_K_J_mol_K": -215.9, "parting": ["Hf–Cl 2.43 Å, order 0.82"], "forming": ["Si–Cl 2.56 Å, order 0.39"], "other_bonds_between_the_two": ["Hf–Si 4.00 Å, order 0.17", "Cl–Si 2.91 Å, order 0.18"], "charge_on_the_first_reactants_atoms_e": 0.13, "spin_on_them": 0.47, "structure_Å": "Hf 0.00 0.00 0.00; C 0.27 0.73 -2.36; H -0.62 0.96 -2.95; C 1.00 1.65 -1.57; H 0.76 2.70 -1.41; C 2.08 0.94 -0.97; H 2.81 1.36 -0.28; C 2.02 -0.40 -1.42; H 2.71 -1.20 -1.13; C 0.90 -0.54 -2.26; H 0.58 -1.45 -2.76; C -1.87 -0.98 1.32; H -1.69 -1.14 2.38; C -1.57 -1.90 0.27; H -1.16 -2.90 0.40; C -1.90 -1.28 -0.96; H -1.80 -1.72 -1.94; C -2.39 0.03 -0.67; H -2.74 0.76 -1.40; C -2.39 0.20 0.73; H -2.69 1.10 1.27; Cl 0.24 1.81 1.60; Cl 1.37 -1.21 1.61; Si -1.25 1.20 4.65; H -2.37 1.04 3.70; H -0.76 2.59 4.62; H -1.75 0.88 6.02; O -0.06 0.12 4.30; Si 1.47 0.24 3.72; O 2.34 -0.92 4.49; Si 1.94 -2.37 5.16; H 3.16 -3.21 5.19; H 1.43 -2.18 6.54; H 0.89 -3.05 4.35; O 2.17 1.65 4.19; Si 3.49 1.95 5.13; H 3.29 1.43 6.50; H 4.71 1.34 4.54; H 3.66 3.43 5.19"}], "lowest_complexes_found": [{"what": "the products' complex", "enthalpy_over_the_free_reactants_at_298_K_kJ_mol": {"ωB97M-V": -90.2, "PW6B95-D3(BJ)": -83.4, "PBE0-D3(BJ)": -77.5, "r²SCAN-D4": -63.4, "range": "26.8 kJ/mol, 34% of their mean size", "signs": "agree"}, "entropy_at_298_K_J_mol_K": -226.3, "parting": ["Hf–Cl 2.72 Å, order 0.31"], "forming": ["Si–Cl 2.10 Å, order 0.97"], "charge_on_the_first_reactants_atoms_e": -0.04, "spin_on_them": 0.98}, {"what": "the reactants' complex", "enthalpy_over_the_free_reactants_at_298_K_kJ_mol": {"ωB97M-V": -34.0, "PW6B95-D3(BJ)": -54.3, "PBE0-D3(BJ)": -39.4, "r²SCAN-D4": -27.1, "range": "27.2 kJ/mol, 70% of their mean size", "signs": "agree"}, "entropy_at_298_K_J_mol_K": -237.6, "parting": ["Hf–Cl 2.48 Å, order 0.83"], "forming": ["Si–Cl 2.95 Å, order 0.12"], "other_bonds_between_the_two": ["Hf–Si 3.02 Å, order 0.40"], "charge_on_the_first_reactants_atoms_e": 0.17, "spin_on_them": 0.48}]}], "rates": {"°C": [100, 200, 300, 400], "log10_rate_constant_cm3_per_molecule_and_s": {"ωB97M-V": [-18.9, -18.5, -18.2, -18.0], "PW6B95-D3(BJ)": [-17.3, -17.2, -17.2, -17.1], "PBE0-D3(BJ)": [-17.4, -17.3, -17.2, -17.1], "r²SCAN-D4": [-17.6, -17.5, -17.4, -17.3], "range": [1.6, 1.3, 1.0, 0.9]}, "ωB97M-V_log10_chance_per_collision": [-9.2, -8.9, -8.6, -8.4], "ωB97M-V_limited_at_300_°C_by": "a saddle", "ωB97M-V_tunnelling_factor_at_the_highest_saddle": [1.1, 1.1, 1.0, 1.0]}, "doubts": ["An open 5d shell has strong spin–orbit coupling, which is left out, and can move these energies by tens of kJ/mol."], "run_times": ["search over shapes, conformers and spins, with the learned potential OrbMol-v2, 4 runs (16 to 23 atoms): 50 to 182 s each on 4 vCPUs (AMD EPYC, Intel Xeon).", "ωB97X-D3(BJ) relaxations and vibrations, and single points in four functionals, in PySCF, 2 runs (17 to 23 atoms): 846 to 2,091 s each on 16 vCPUs (AMD EPYC).", "ωB97X-D3(BJ) relaxations and vibrations, and single points in four functionals, in PySCF, 2 runs (16 to 22 atoms): 1,794 to 4,394 s each on 8 vCPUs (AMD EPYC).", "search for a reaction's path, with the learned potential OrbMol-v2, 2 runs (39 atoms): 1,791 to 6,052 s each on 16 vCPUs (AMD EPYC, Intel Xeon).", "ωB97X-D3(BJ) saddle search and vibrations, and single points in four functionals, in PySCF (39 atoms): 50,771 s on 32 vCPUs (AMD EPYC).", "ωB97X-D3(BJ) relaxation of a complex, its vibrations, and single points in four functionals, in PySCF, 2 runs (39 atoms): 27,010 to 37,502 s each on 32 vCPUs (AMD EPYC)."]}